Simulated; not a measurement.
{"series": "Diffusion of N as an interstitial along interfaces of CoSi (B20)", "what_changes": "the liner or cap", "about": "These values are gathered from the members' own records, and the series may have further members that aren't given here. A pair of members is compared in the methods that have both. The methods disagree on it if two put it in opposite orders, each by more than any stated margin, and it's otherwise too close to tell if one is within that margin. Signs are counted likewise. A percentage is null where the mean size is within the margin. Agreement between methods doesn't show that they're right.", "quantities": [{"quantity": "migration barrier in the easiest direction, in eV", "methods_and_checks": ["r²SCAN forms and saddles in the DFT code, from a learned potential's search, with the other methods as single points on those structures, scaled to their own lattices. They're at 0 K, with one defect in a small periodic cell. Each migration barrier counts from the lowest state in its own cell, so an interface that binds the mover can have a higher one than the crystal and still carry more. A migration barrier leaves out the cost of forming the defect. Antisites weren't sought beside a guest, while one of the host's own defects stands for any small group that was found with that atom less or more. Guests weren't tried inside the liner or cap. This sort missed its lab check, of activation energies along wires' interfaces. Differences between liners or caps were off by 0.39 eV, or 128% of their measured size. Real liners and caps are often amorphous, and ours are crystals."], "members": [{"member": "coincidence interface of B20 CoSi(001) with N-terminated TiN(111)", "note": "For N as an interstitial, at the interface: in r²SCAN, the cell without the defect is magnetic, which may be an artefact. For N as an interstitial, at the interface: the final single point at its lowest form is magnetic, which lowers it by 0.63 eV in r²SCAN, and it wasn't relaxed in that state. For N as an interstitial, at the interface: the final single point at its highest point along [100] is magnetic, which lowers it by 0.50 eV in r²SCAN, and it wasn't relaxed in that state. r²SCAN gives CoSi moments here that are probably that functional's error, and which have moved its values at such interfaces by up to about 30%. So the other methods are the better guide.", "r²SCAN": 2.48, "PBEsol": 1.86, "RPBE": 1.96}, {"member": "coincidence interface of B20 CoSi(001) with Ti-terminated TiN(111)", "note": "For N as an interstitial, at the interface: in r²SCAN, the cell without the defect is magnetic, which may be an artefact. For N as an interstitial, at the interface: the final single point at its lowest form is magnetic, which lowers it by 0.18 eV in r²SCAN, and it wasn't relaxed in that state. For N as an interstitial, at the interface: the final single point at its highest point along [100] is magnetic, which lowers it by 0.16 eV in r²SCAN, and it wasn't relaxed in that state. r²SCAN gives CoSi moments here that are probably that functional's error, and which have moved its values at such interfaces by up to about 30%. So the other methods are the better guide.", "r²SCAN": 1.56, "PBEsol": 1.49, "RPBE": 1.39}], "agreement": {"margin": 0.05, "all methods": {"on_each_member's_sign": {"agree": 2, "disagree": 0}, "on_each_pair's_order": {"agree": 1, "disagree": 0}}, "PBEsol against r²SCAN": {"on_each_member's_sign": {"agree": 2, "disagree": 0}, "on_each_pair's_order": {"agree": 1, "disagree": 0}, "mean_difference": -0.345, "mean_absolute_difference_as_percent_of_the_mean_size": 17.1, "mean_absolute_difference_in_changes_between_members_as_percent_of_their_mean_size": 59.8}, "RPBE against r²SCAN": {"on_each_member's_sign": {"agree": 2, "disagree": 0}, "on_each_pair's_order": {"agree": 1, "disagree": 0}, "mean_difference": -0.345, "mean_absolute_difference_as_percent_of_the_mean_size": 17.1, "mean_absolute_difference_in_changes_between_members_as_percent_of_their_mean_size": 38.0}}}, {"quantity": "segregation energy of the lowest state, in eV (negative where it's bound)", "methods_and_checks": ["r²SCAN forms and saddles in the DFT code, from a learned potential's search, with the other methods as single points on those structures, scaled to their own lattices. They're at 0 K, with one defect in a small periodic cell. Each migration barrier counts from the lowest state in its own cell, so an interface that binds the mover can have a higher one than the crystal and still carry more. A migration barrier leaves out the cost of forming the defect. Antisites weren't sought beside a guest, while one of the host's own defects stands for any small group that was found with that atom less or more. Guests weren't tried inside the liner or cap. This sort missed its lab check, of activation energies along wires' interfaces. Differences between liners or caps were off by 0.39 eV, or 128% of their measured size. Real liners and caps are often amorphous, and ours are crystals."], "members": [{"member": "coincidence interface of B20 CoSi(001) with N-terminated TiN(111)", "note": "For N as an interstitial, at the interface: in r²SCAN, the cell without the defect is magnetic, which may be an artefact. For N as an interstitial, at the interface: the final single point at its lowest form is magnetic, which lowers it by 0.63 eV in r²SCAN, and it wasn't relaxed in that state. For N as an interstitial, at the interface: the final single point at its highest point along [100] is magnetic, which lowers it by 0.50 eV in r²SCAN, and it wasn't relaxed in that state. r²SCAN gives CoSi moments here that are probably that functional's error, and which have moved its values at such interfaces by up to about 30%. So the other methods are the better guide.", "r²SCAN": -3.19, "PBEsol": -2.78, "RPBE": -2.84}, {"member": "coincidence interface of B20 CoSi(001) with Ti-terminated TiN(111)", "note": "For N as an interstitial, at the interface: in r²SCAN, the cell without the defect is magnetic, which may be an artefact. For N as an interstitial, at the interface: the final single point at its lowest form is magnetic, which lowers it by 0.18 eV in r²SCAN, and it wasn't relaxed in that state. For N as an interstitial, at the interface: the final single point at its highest point along [100] is magnetic, which lowers it by 0.16 eV in r²SCAN, and it wasn't relaxed in that state. r²SCAN gives CoSi moments here that are probably that functional's error, and which have moved its values at such interfaces by up to about 30%. So the other methods are the better guide.", "r²SCAN": -3.7, "PBEsol": -3.71, "RPBE": -3.43}], "agreement": {"margin": 0.05, "all methods": {"on_each_member's_sign": {"agree": 2, "disagree": 0}, "on_each_pair's_order": {"agree": 1, "disagree": 0}}, "PBEsol against r²SCAN": {"on_each_member's_sign": {"agree": 2, "disagree": 0}, "on_each_pair's_order": {"agree": 1, "disagree": 0}, "mean_difference": 0.2, "mean_absolute_difference_as_percent_of_the_mean_size": 6.1, "mean_absolute_difference_in_changes_between_members_as_percent_of_their_mean_size": 82.4}, "RPBE against r²SCAN": {"on_each_member's_sign": {"agree": 2, "disagree": 0}, "on_each_pair's_order": {"agree": 1, "disagree": 0}, "mean_difference": 0.31, "mean_absolute_difference_as_percent_of_the_mean_size": 9.0, "mean_absolute_difference_in_changes_between_members_as_percent_of_their_mean_size": 15.7}}}, {"quantity": "migration barrier in the easiest direction less the perfect crystal's, in eV", "methods_and_checks": ["r²SCAN forms and saddles in the DFT code, from a learned potential's search, with the other methods as single points on those structures, scaled to their own lattices. They're at 0 K, with one defect in a small periodic cell. Each migration barrier counts from the lowest state in its own cell, so an interface that binds the mover can have a higher one than the crystal and still carry more. A migration barrier leaves out the cost of forming the defect. Antisites weren't sought beside a guest, while one of the host's own defects stands for any small group that was found with that atom less or more. Guests weren't tried inside the liner or cap. This sort missed its lab check, of activation energies along wires' interfaces. Differences between liners or caps were off by 0.39 eV, or 128% of their measured size. Real liners and caps are often amorphous, and ours are crystals."], "members": [{"member": "coincidence interface of B20 CoSi(001) with N-terminated TiN(111)", "note": "For N as an interstitial, at the interface: in r²SCAN, the cell without the defect is magnetic, which may be an artefact. For N as an interstitial, at the interface: the final single point at its lowest form is magnetic, which lowers it by 0.63 eV in r²SCAN, and it wasn't relaxed in that state. For N as an interstitial, at the interface: the final single point at its highest point along [100] is magnetic, which lowers it by 0.50 eV in r²SCAN, and it wasn't relaxed in that state. r²SCAN gives CoSi moments here that are probably that functional's error, and which have moved its values at such interfaces by up to about 30%. So the other methods are the better guide.", "r²SCAN": 1.38, "PBEsol": 0.88, "RPBE": 1.02}, {"member": "coincidence interface of B20 CoSi(001) with Ti-terminated TiN(111)", "note": "For N as an interstitial, at the interface: in r²SCAN, the cell without the defect is magnetic, which may be an artefact. For N as an interstitial, at the interface: the final single point at its lowest form is magnetic, which lowers it by 0.18 eV in r²SCAN, and it wasn't relaxed in that state. For N as an interstitial, at the interface: the final single point at its highest point along [100] is magnetic, which lowers it by 0.16 eV in r²SCAN, and it wasn't relaxed in that state. r²SCAN gives CoSi moments here that are probably that functional's error, and which have moved its values at such interfaces by up to about 30%. So the other methods are the better guide.", "r²SCAN": 0.47, "PBEsol": 0.51, "RPBE": 0.46}], "agreement": {"margin": 0.05, "all methods": {"on_each_member's_sign": {"agree": 2, "disagree": 0}, "on_each_pair's_order": {"agree": 1, "disagree": 0}}, "PBEsol against r²SCAN": {"on_each_member's_sign": {"agree": 2, "disagree": 0}, "on_each_pair's_order": {"agree": 1, "disagree": 0}, "mean_difference": -0.23, "mean_absolute_difference_as_percent_of_the_mean_size": 29.2, "mean_absolute_difference_in_changes_between_members_as_percent_of_their_mean_size": 59.3}, "RPBE against r²SCAN": {"on_each_member's_sign": {"agree": 2, "disagree": 0}, "on_each_pair's_order": {"agree": 1, "disagree": 0}, "mean_difference": -0.185, "mean_absolute_difference_as_percent_of_the_mean_size": 20.0, "mean_absolute_difference_in_changes_between_members_as_percent_of_their_mean_size": 38.5}}}, {"quantity": "activation energy of that mover's dilute flux in the easiest direction less the perfect crystal's, in eV (with the segregation energy counted)", "methods_and_checks": ["r²SCAN forms and saddles in the DFT code, from a learned potential's search, with the other methods as single points on those structures, scaled to their own lattices. They're at 0 K, with one defect in a small periodic cell. Each migration barrier counts from the lowest state in its own cell, so an interface that binds the mover can have a higher one than the crystal and still carry more. A migration barrier leaves out the cost of forming the defect. Antisites weren't sought beside a guest, while one of the host's own defects stands for any small group that was found with that atom less or more. Guests weren't tried inside the liner or cap. This sort missed its lab check, of activation energies along wires' interfaces. Differences between liners or caps were off by 0.39 eV, or 128% of their measured size. Real liners and caps are often amorphous, and ours are crystals."], "members": [{"member": "coincidence interface of B20 CoSi(001) with N-terminated TiN(111)", "note": "For N as an interstitial, at the interface: in r²SCAN, the cell without the defect is magnetic, which may be an artefact. For N as an interstitial, at the interface: the final single point at its lowest form is magnetic, which lowers it by 0.63 eV in r²SCAN, and it wasn't relaxed in that state. For N as an interstitial, at the interface: the final single point at its highest point along [100] is magnetic, which lowers it by 0.50 eV in r²SCAN, and it wasn't relaxed in that state. r²SCAN gives CoSi moments here that are probably that functional's error, and which have moved its values at such interfaces by up to about 30%. So the other methods are the better guide.", "r²SCAN": -1.8, "PBEsol": -1.91, "RPBE": -1.82}, {"member": "coincidence interface of B20 CoSi(001) with Ti-terminated TiN(111)", "note": "For N as an interstitial, at the interface: in r²SCAN, the cell without the defect is magnetic, which may be an artefact. For N as an interstitial, at the interface: the final single point at its lowest form is magnetic, which lowers it by 0.18 eV in r²SCAN, and it wasn't relaxed in that state. For N as an interstitial, at the interface: the final single point at its highest point along [100] is magnetic, which lowers it by 0.16 eV in r²SCAN, and it wasn't relaxed in that state. r²SCAN gives CoSi moments here that are probably that functional's error, and which have moved its values at such interfaces by up to about 30%. So the other methods are the better guide.", "r²SCAN": -3.23, "PBEsol": -3.2, "RPBE": -2.97}], "agreement": {"margin": 0.05, "all methods": {"on_each_member's_sign": {"agree": 2, "disagree": 0}, "on_each_pair's_order": {"agree": 1, "disagree": 0}}, "PBEsol against r²SCAN": {"on_each_member's_sign": {"agree": 2, "disagree": 0}, "on_each_pair's_order": {"agree": 1, "disagree": 0}, "mean_difference": -0.04, "mean_absolute_difference_as_percent_of_the_mean_size": 2.8, "mean_absolute_difference_in_changes_between_members_as_percent_of_their_mean_size": 9.8}, "RPBE against r²SCAN": {"on_each_member's_sign": {"agree": 2, "disagree": 0}, "on_each_pair's_order": {"agree": 1, "disagree": 0}, "mean_difference": 0.12, "mean_absolute_difference_as_percent_of_the_mean_size": 5.6, "mean_absolute_difference_in_changes_between_members_as_percent_of_their_mean_size": 19.6}}}]}